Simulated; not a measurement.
{"material": "Fm-3m CoSi₂(111) on I4₁/amd LuPO₄(110)", "family": "metals on semiconductors and insulators", "design": {"substrate": "LuPO4", "film": "CoSi2", "fit": 1}, "method": "One abrupt interface between two stoichiometric slabs in vacuum, at 0 K, with the film strained to the substrate. Indices are on the axes of each space group's standard setting. Each crystal was relaxed beforehand in r²SCAN+rVV10 in VASP. The learned potential PET-MAD ranked its faces and endings, and with D3 chose the arrangement, and but for magnetic metals and some other magnets set the film's thinning and inner displacements and each slab's far face, which DFT holds as they are. r²SCAN+rVV10 in our DFT code (PAW, 480 eV, dipole correction) relaxed up to 6 Å on each side of the interface, and the same atoms of each slab alone, for up to three pairs of endings. The values are those of the pair with the highest work of separation less the cost of its two cuts, which is the potential's less what the bare slabs gain in DFT. Band edges are those of the unstrained bulk crystals in HSE06, plus any spin–orbit shift from r²SCAN in VASP, lined up by the atoms' potentials in each slab's middle, and followed to the interface along any field there.", "check_against_measurements": {"summary": "The barriers were compared with published measurements on 249 pairs, whatever face was measured and with a pair's two barriers related by its measured gap, and were 0.45 eV off for electrons and 0.53 for holes (root mean square), with the largest misses on wide gaps. Their differences between two substrates under one metal beat predicting none, though for electrons only narrowly without the gaps of over 5 eV, but those between two metals on one substrate didn't: they were 0.44 eV off against 0.38, though 70% of those measured at 0.2 eV or more had the right sign. The works were compared with those of 62 pairs, mostly from liquid drops on ceramics or glass and then raised by 28% (the median by which the solid metals' calculated surface energies exceed their liquids' measured surface tensions), and were 0.76 J/m² too high on average, most of all on nitrides, SiC and diamond, and their differences were worse than predicting none (1.04 against 0.54 J/m²). The dipole is unchecked. Where two metals' barriers were calculated to differ by 0.65 eV or more, the measured difference was typically a third of that, so a ranking of metals is the calculation's, and may not hold in real contacts. The 25 electron barriers that were calculated at 0.6 eV or less, with 1.5 eV or more for holes, were 0.5 eV too low on average. About a fifth of the library was added after this comparison: most of its magnets, ordered alloys and semimetals, every crystal of over 24 atoms, and those with Pr, Nd or a noble gas. Eleven electron barriers with those metals, seven of them Cr's, were then 0.77 eV off, or 0.43 without Cr on BN, which was 2.2 eV too low. Three more were stopped unfinished.", "properties": {"electron barrier": {"bar": "missed, with an error in a change of substrate of 0.63 eV, against a bar of 0.40 and 1.31 for predicting no change", "least_change_taken_as_resolved": "0.65 eV"}, "hole barrier": {"bar": "missed, with an error in a change of substrate of 0.80 eV, against a bar of 0.40 and 1.71 for predicting no change", "least_change_taken_as_resolved": "0.8 eV"}}, "failed": {"a barrier's change between two metals on one substrate": "an error of 0.44 eV, against a bar of 0.40 and 0.38 for predicting no change", "work of separation": "an error in a change of 1.04 J/m², against a bar of 0.45 and 0.54 for predicting no change"}}, "known_limit": "Against measurements of liquid metals on crystals with a gap, this method's works of separation did worse than predicting no change. They are those of ideal, clean faces, and can be many times the measured ones, above all on diamond, SiC and nitrides. Where our DFT code holds a lanthanide's 4f shell in the core, it uses pslibrary's PAW files with an added f projector. That projector was set by agreement with VASP, so a repeat in VASP isn't wholly independent.", "warnings": ["The 4f electrons of Lu are held in the core, as for a trivalent atom, by pslibrary's PAW files with an added f projector that was set by agreement with VASP.", "Nothing tests how far the two crystals would react in time, or whether this interface could be grown. Other faces, endings or oxygen contents can give very different values."], "substrate": {"formula": "LuPO4", "space_group": "I4_1/amd", "lattice_lengths_A": [6.708, 6.708, 5.913], "face": "(110)", "cells_in_the_ending": 1, "outer_planes_before_relaxing": "O₂, LuP at 0.8 Å, O₂ at 1.7 Å, O₂ at 2.4 Å", "on_the_relaxed_bare_face": "each element's outermost atom lies at a depth of 0.0 Å for O, 0.8 Å for P and 1.0 Å for Lu", "hse06_gap_eV": 8.29, "r2scan_rvv10_gap_without_spin_orbit_coupling_eV": 7.06, "spin_orbit_coupling_included": true, "bare_ionisation_energy_eV": 9.15, "bare_electron_affinity_eV": 0.86}, "film": {"formula": "CoSi2", "space_group": "Fm-3m", "lattice_lengths_A": [5.308, 5.308, 5.308], "face": "(111)", "cells_in_the_ending": 1, "outer_planes_before_relaxing": "Si, Co at 0.8 Å, Si at 1.5 Å", "on_the_relaxed_bare_face": "each element's outermost atom lies at a depth of 0.0 Å for Si and 0.7 Å for Co", "note": "The lattice lengths are the unstrained crystal's, and the bare levels the strained film's.", "bare_work_function_eV": 5.23}, "fit": "7 cells of CoSi₂(111) on 3 of LuPO₄(110), with [12-3] along [1-10], in 84.1 Å² and 228 atoms; the film is strained by +3.1% and −4.5% in the plane and +1.1% along its normal", "values": {"electron_barrier_eV": 3.56, "hole_barrier_eV": 4.73, "work_of_separation_J_per_m2": 0.51, "shortest_distance_across_A": 1.82, "interface_dipole_eV": 0.81}, "standard_errors": {}, "definitions": {"electron_barrier_eV": "The substrate's conduction edge less the Fermi level.", "hole_barrier_eV": "The Fermi level less the substrate's valence edge.", "work_of_separation_J_per_m2": "The energy to part the interface into two relaxed slabs, with the film still strained.", "shortest_distance_across_A": "The shortest distance between an atom of the substrate and one of the film.", "interface_dipole_eV": "How far joining raises the film's levels against the substrate's, from where a common vacuum level puts them."}, "search": ["the learned potential PET-MAD, with D3's dispersion, relaxed 32 placings, and has a work of separation of 0.57 J/m² for this one", "LuPO₄ ends, before relaxing and in one cell of its face, in O₂, LuP at 0.8 Å, O₂ at 1.7 Å, O₂ at 2.4 Å", "CoSi₂ ends, before relaxing and in one cell of its face, in Si, Co at 0.8 Å, Si at 1.5 Å"], "other_endings": [], "bonding": "shortest distance across 1.82 Å (Si–O, the film's atom first); contacts within 1.17 times their covalent radii and 0.7 Å of both atoms' shortest: Si–O 2.4 per nm² at 1.82 Å, Si–Lu 2.4 per nm² at 3.01–3.39 Å, Co–Lu 1.2 per nm² at 3.49 Å", "structure": {"cell_A": [[-8.051, 5.018, 0.0], [-0.666, -10.036, 0.0], [0.0, 0.0, 44.8]], "symbols": "O O Lu P O O O O Lu P O O O O Lu P O O O O Lu P O O O O Lu P O O O O Lu P O O O O Lu P O O O O Lu P O O O O Lu P O O O O Lu P O O O O Lu P O O O O Lu P O O O O Lu P O O O O Lu P O O O O Lu P O O O O Lu P O O O O Lu P O O O O Lu P O O O O Lu P O O O O Lu P O O O O Lu P O O O O Lu P O O O O Lu P O O O O Lu P O O Si Co Si Si Co Si Si Co Si Si Co Si Si Co Si Si Co Si Si Co Si Si Co Si Si Co Si Si Co Si Si Co Si Si Co Si Si Co Si Si Co Si Si Co Si Si Co Si Si Co Si Si Co Si Si Co Si Si Co Si Si Co Si Si Co Si Si Co Si Si Co Si Si Co Si Si Co Si Si Co Si Si Co Si", "substrate_atoms": 144, "positions_from_the_learned_potential_A": [[-6.79, 1.2, 6.84], [-4.38, -1.21, 6.84], [-0.34, -5.02, 7.85], [-4.36, -2.51, 7.63], [-8.09, 2.23, 8.53], [-3.09, -2.23, 8.54], [-1.89, -4.67, 9.34], [-1.25, -0.35, 9.35], [-1.56, -2.51, 10.14], [-3.13, -5.02, 10.18], [-3.33, -3.76, 11.02], [-7.84, 3.75, 11.02], [-2.58, -1.26, 11.73], [-0.55, -3.76, 11.73], [-4.36, -2.51, 12.58], [-8.38, 0.0, 12.58], [-4.02, -0.37, 13.42], [-7.16, 0.37, 13.42], [-0.34, -2.14, 14.1], [-2.79, -2.88, 14.1], [-3.13, -5.02, 14.95], [-1.56, -2.51, 14.95], [-1.77, -1.24, 15.79], [-1.36, -3.77, 15.79], [-6.61, 1.24, 16.47], [-4.57, -1.24, 16.47], [-2.79, -0.0, 17.32], [-4.36, -2.51, 17.32], [-8.05, 2.14, 18.17], [-3.13, -2.14, 18.17], [-1.9, -4.65, 18.85], [-1.23, -0.37, 18.85], [-1.56, -2.51, 19.69], [-3.13, -5.02, 19.69], [-3.34, -3.77, 20.56], [-7.83, 3.76, 20.55], [-2.58, -1.25, 21.27], [-0.55, -3.76, 21.27], [-4.37, -2.52, 22.11], [-8.37, 0.0, 22.12], [-4.07, -0.39, 22.94], [-7.12, 0.38, 22.93], [-0.33, -2.1, 23.57], [-2.83, -2.87, 23.66], [-3.04, -4.96, 24.58], [-1.54, -2.5, 24.46], [-1.73, -1.22, 25.28], [-1.27, -3.78, 25.23], [-1.86, -8.84, 6.84], [-6.84, 3.81, 6.84], [-2.8, -0.0, 7.85], [-6.82, 2.51, 7.63], [-3.17, -7.8, 8.53], [-5.55, 2.78, 8.54], [-4.35, 0.35, 9.34], [-4.37, -5.36, 9.35], [-4.69, -7.53, 10.14], [-5.59, 0.0, 10.18], [-5.79, 1.26, 11.02], [-2.92, -6.28, 11.02], [-5.71, -6.28, 11.73], [-3.01, 1.26, 11.73], [-6.82, 2.51, 12.58], [-2.79, -0.0, 12.58], [-7.15, -5.39, 13.42], [-1.57, 0.37, 13.42], [-3.46, -7.16, 14.1], [-5.25, 2.14, 14.1], [-5.59, -0.0, 14.95], [-4.03, 2.51, 14.95], [-4.9, -6.26, 15.79], [-3.82, 1.24, 15.79], [-1.69, -8.79, 16.47], [-7.03, 3.77, 16.47], [-5.92, -5.02, 17.32], [-6.82, 2.51, 17.32], [-3.12, -7.9, 18.17], [-5.59, 2.88, 18.17], [-4.36, 0.37, 18.85], [-4.35, -5.39, 18.85], [-4.03, 2.51, 19.69], [-5.59, 0.0, 19.69], [-5.8, 1.26, 20.54], [-2.91, -6.28, 20.54], [-5.68, -6.28, 21.33], [-3.04, 1.27, 21.29], [-6.8, 2.51, 22.09], [-2.82, -0.0, 22.12], [-7.12, -5.4, 23.05], [-1.6, 0.39, 22.97], [-3.45, -7.09, 23.71], [-5.28, 2.16, 23.78], [-5.61, -0.02, 24.5], [-3.96, 2.4, 24.54], [-4.8, -6.43, 25.55], [-3.68, 1.08, 25.21], [-4.33, -3.82, 6.84], [-1.92, -6.23, 6.84], [-5.93, -5.02, 7.85], [-1.9, -7.53, 7.63], [-5.63, -2.78, 8.53], [-0.63, -7.25, 8.54], [-7.48, -4.67, 9.34], [-6.84, -0.35, 9.35], [-7.15, -2.51, 10.14], [-0.0, 0.0, 10.18], [-0.87, -8.77, 11.02], [-5.38, -1.26, 11.02], [-8.17, -1.26, 11.73], [-6.13, -3.76, 11.73], [-1.9, -7.53, 12.58], [-5.92, -5.02, 12.58], [-1.56, -5.39, 13.42], [-4.7, -4.65, 13.42], [-5.93, -2.14, 14.1], [-8.38, -2.88, 14.1], [0.0, 0.0, 14.95], [-7.15, -2.51, 14.95], [-7.36, -1.24, 15.79], [-6.94, -3.77, 15.79], [-4.15, -3.77, 16.47], [-2.11, -6.26, 16.47], [-8.38, -0.0, 17.32], [-1.9, -7.53, 17.32], [-5.58, -2.88, 18.17], [-0.67, -7.16, 18.17], [-7.49, -4.65, 18.85], [-6.82, -0.37, 18.85], [-7.15, -2.51, 19.69], [-0.67, -10.04, 19.69], [-0.88, -8.78, 20.55], [-5.38, -1.26, 20.55], [-8.16, -1.26, 21.28], [-6.14, -3.77, 21.34], [-1.91, -7.51, 22.08], [-5.9, -5.02, 22.19], [-1.55, -5.4, 22.97], [-4.68, -4.66, 23.06], [-5.89, -2.21, 23.81], [-8.38, -2.95, 23.63], [-0.06, -0.03, 24.46], [-7.24, -2.42, 24.52], [-7.53, -1.11, 25.19], [-7.15, -3.64, 25.54], [-0.51, 0.05, 37.96], [-1.38, -7.82, 37.32], [-7.44, -3.51, 36.51], [-1.4, -7.83, 35.02], [-7.45, -3.52, 34.22], [-0.36, 0.07, 33.42], [-7.42, -3.53, 31.93], [-0.34, 0.06, 31.14], [-1.21, -7.81, 30.32], [-0.32, 0.05, 28.86], [-1.2, -7.85, 28.02], [-7.25, -3.52, 27.32], [-5.58, -4.25, 37.96], [-5.79, -2.08, 37.32], [-3.8, -2.8, 36.51], [-5.81, -2.1, 35.02], [-3.81, -2.8, 34.22], [-5.44, -4.23, 33.42], [-3.8, -2.81, 31.93], [-5.42, -4.24, 31.11], [-5.62, -2.07, 30.33], [-5.4, -4.22, 28.8], [-5.64, -2.06, 28.05], [-3.69, -2.8, 27.41], [-6.35, 2.2, 37.96], [-7.23, -5.67, 37.32], [-5.24, -6.38, 36.51], [-7.24, -5.68, 35.02], [-5.24, -6.39, 34.22], [-6.21, 2.22, 33.42], [-5.22, -6.39, 31.93], [-6.2, 2.22, 31.16], [-7.05, -5.65, 30.33], [-6.2, 2.21, 28.9], [-7.06, -5.68, 28.05], [-5.07, -6.36, 27.31], [-1.94, -3.53, 37.96], [-2.15, -1.37, 37.32], [-0.16, -2.08, 36.51], [-2.17, -1.38, 35.02], [-0.17, -2.09, 34.22], [-1.8, -3.51, 33.42], [-0.16, -2.09, 31.93], [-1.8, -3.5, 31.12], [-1.99, -1.34, 30.33], [-1.8, -3.51, 28.84], [-2.01, -1.35, 28.07], [-8.02, 2.96, 27.5], [-3.38, -7.11, 37.96], [-3.59, -4.95, 37.32], [-1.6, -5.66, 36.51], [-3.6, -4.96, 35.02], [-1.6, -5.67, 34.22], [-3.23, -7.1, 33.42], [-1.58, -5.66, 31.92], [-3.21, -7.08, 31.12], [-3.42, -4.94, 30.3], [-3.2, -7.07, 28.83], [-3.42, -4.93, 27.96], [-1.45, -5.7, 27.43], [-4.15, -0.66, 37.96], [-4.36, 1.5, 37.32], [-2.37, 0.79, 36.51], [-4.37, 1.49, 35.02], [-2.37, 0.78, 34.22], [-4.0, -0.64, 33.42], [-2.34, 0.79, 31.93], [-3.98, -0.64, 31.14], [-4.19, 1.53, 30.38], [-4.0, -0.64, 28.86], [-4.21, 1.54, 28.15], [-2.21, 0.84, 27.5], [-7.79, -1.38, 37.96], [-8.0, 0.78, 37.32], [-6.01, 0.07, 36.51], [-8.01, 0.77, 35.02], [-6.01, 0.06, 34.22], [-7.64, -1.36, 33.42], [-5.99, 0.06, 31.93], [-7.62, -1.37, 31.12], [-7.85, 0.8, 30.37], [-7.62, -1.37, 28.83], [-7.87, 0.8, 28.11], [-5.86, 0.12, 27.47]], "relaxed_positions_A": [[-6.79, 1.2, 6.84], [-4.38, -1.21, 6.84], [-0.34, -5.02, 7.85], [-4.36, -2.51, 7.63], [-8.09, 2.23, 8.53], [-3.09, -2.23, 8.54], [-1.89, -4.67, 9.34], [-1.25, -0.35, 9.35], [-1.56, -2.51, 10.14], [-3.13, -5.02, 10.18], [-3.33, -3.76, 11.02], [-7.84, 3.75, 11.02], [-2.58, -1.26, 11.73], [-0.55, -3.76, 11.73], [-4.36, -2.51, 12.58], [-8.38, 0.0, 12.58], [-4.02, -0.37, 13.42], [-7.16, 0.37, 13.42], [-0.34, -2.14, 14.1], [-2.79, -2.88, 14.1], [-3.13, -5.02, 14.95], [-1.56, -2.51, 14.95], [-1.77, -1.24, 15.79], [-1.36, -3.77, 15.79], [-6.61, 1.24, 16.47], [-4.57, -1.24, 16.47], [-2.79, 0.0, 17.32], [-4.36, -2.51, 17.32], [-8.05, 2.14, 18.17], [-3.13, -2.14, 18.17], [-1.9, -4.65, 18.85], [-1.23, -0.37, 18.85], [-1.56, -2.51, 19.69], [-3.13, -5.02, 19.69], [-3.34, -3.75, 20.54], [-7.84, 3.75, 20.54], [-2.59, -1.26, 21.21], [-0.55, -3.76, 21.22], [-4.37, -2.52, 22.07], [-8.37, 0.0, 22.07], [-4.07, -0.39, 22.87], [-7.12, 0.39, 22.87], [-0.31, -2.1, 23.53], [-2.83, -2.89, 23.56], [-3.04, -4.97, 24.5], [-1.56, -2.49, 24.39], [-1.77, -1.19, 25.15], [-1.33, -3.77, 25.16], [-1.86, -8.84, 6.84], [-6.84, 3.81, 6.84], [-2.8, -0.0, 7.85], [-6.82, 2.51, 7.63], [-3.17, -7.8, 8.53], [-5.55, 2.78, 8.54], [-4.35, 0.35, 9.34], [-4.37, -5.36, 9.35], [-4.69, -7.53, 10.14], [-5.59, 0.0, 10.18], [-5.79, 1.26, 11.02], [-2.92, -6.28, 11.02], [-5.71, -6.28, 11.73], [-3.01, 1.26, 11.73], [-6.82, 2.51, 12.58], [-2.79, 0.0, 12.58], [-7.15, -5.39, 13.42], [-1.57, 0.37, 13.42], [-3.46, -7.16, 14.1], [-5.25, 2.14, 14.1], [-5.59, 0.0, 14.95], [-4.03, 2.51, 14.95], [-4.9, -6.26, 15.79], [-3.82, 1.24, 15.79], [-1.69, -8.79, 16.47], [-7.03, 3.77, 16.47], [-5.92, -5.02, 17.32], [-6.82, 2.51, 17.32], [-3.12, -7.9, 18.17], [-5.59, 2.88, 18.17], [-4.36, 0.37, 18.85], [-4.35, -5.39, 18.85], [-4.03, 2.51, 19.69], [-5.59, 0.0, 19.69], [-5.79, 1.27, 20.53], [-2.92, -6.29, 20.53], [-5.7, -6.28, 21.28], [-3.02, 1.28, 21.23], [-6.81, 2.52, 22.07], [-2.82, -0.0, 22.06], [-7.15, -5.39, 22.98], [-1.59, 0.4, 22.9], [-3.45, -7.09, 23.61], [-5.3, 2.18, 23.69], [-5.61, -0.01, 24.43], [-3.96, 2.41, 24.46], [-4.76, -6.4, 25.45], [-3.73, 1.08, 25.11], [-4.33, -3.82, 6.84], [-1.92, -6.23, 6.84], [-5.93, -5.02, 7.85], [-1.9, -7.53, 7.63], [-5.63, -2.78, 8.53], [-0.63, -7.25, 8.54], [-7.48, -4.67, 9.34], [-6.84, -0.35, 9.35], [-7.15, -2.51, 10.14], [-0.0, 0.0, 10.18], [-0.87, -8.77, 11.02], [-5.38, -1.26, 11.02], [-8.17, -1.26, 11.73], [-6.13, -3.76, 11.73], [-1.9, -7.53, 12.58], [-5.92, -5.02, 12.58], [-1.56, -5.39, 13.42], [-4.7, -4.65, 13.42], [-5.93, -2.14, 14.1], [-8.38, -2.88, 14.1], [0.0, 0.0, 14.95], [-7.15, -2.51, 14.95], [-7.36, -1.24, 15.79], [-6.94, -3.77, 15.79], [-4.15, -3.77, 16.47], [-2.11, -6.26, 16.47], [-8.38, 0.0, 17.32], [-1.9, -7.53, 17.32], [-5.58, -2.88, 18.17], [-0.67, -7.16, 18.17], [-7.49, -4.65, 18.85], [-6.82, -0.37, 18.85], [-7.15, -2.51, 19.69], [-0.67, -10.04, 19.69], [-0.87, -8.77, 20.53], [-5.39, -1.27, 20.53], [-8.17, -1.27, 21.23], [-6.13, -3.76, 21.27], [-1.91, -7.52, 22.06], [-5.91, -5.02, 22.13], [-1.55, -5.41, 22.92], [-4.69, -4.65, 22.99], [-5.9, -2.19, 23.67], [-8.4, -2.95, 23.58], [-0.07, -0.03, 24.42], [-7.23, -2.42, 24.44], [-7.48, -1.1, 25.11], [-7.1, -3.65, 25.43], [-0.51, 0.06, 37.95], [-1.38, -7.82, 37.31], [-7.45, -3.51, 36.5], [-1.4, -7.83, 35.01], [-7.45, -3.52, 34.2], [-0.36, 0.07, 33.4], [-7.41, -3.53, 31.9], [-0.32, 0.05, 31.11], [-1.19, -7.83, 30.3], [-0.3, 0.01, 28.84], [-1.14, -7.89, 28.0], [-7.19, -3.53, 27.25], [-5.59, -4.24, 37.95], [-5.79, -2.08, 37.31], [-3.8, -2.8, 36.5], [-5.81, -2.1, 35.01], [-3.81, -2.8, 34.2], [-5.44, -4.23, 33.4], [-3.78, -2.8, 31.91], [-5.4, -4.24, 31.1], [-5.61, -2.09, 30.32], [-5.37, -4.25, 28.78], [-5.6, -2.07, 28.04], [-3.67, -2.85, 27.34], [-6.35, 2.21, 37.95], [-7.23, -5.67, 37.31], [-5.24, -6.38, 36.5], [-7.24, -5.68, 35.01], [-5.24, -6.39, 34.2], [-6.21, 2.22, 33.4], [-5.2, -6.38, 31.9], [-6.18, 2.22, 31.12], [-7.02, -5.66, 30.3], [-6.17, 2.2, 28.85], [-7.01, -5.68, 28.0], [-5.03, -6.37, 27.25], [-1.94, -3.53, 37.95], [-2.15, -1.36, 37.31], [-0.16, -2.08, 36.5], [-2.17, -1.38, 35.01], [-0.17, -2.08, 34.2], [-1.8, -3.51, 33.4], [-0.14, -2.1, 31.91], [-1.78, -3.52, 31.11], [-1.97, -1.37, 30.33], [-1.79, -3.54, 28.82], [-1.98, -1.4, 28.06], [-7.97, 2.95, 27.41], [-3.38, -7.11, 37.95], [-3.59, -4.95, 37.31], [-1.6, -5.66, 36.5], [-3.6, -4.96, 35.01], [-1.6, -5.67, 34.2], [-3.23, -7.09, 33.4], [-1.57, -5.67, 31.9], [-3.19, -7.1, 31.1], [-3.41, -4.96, 30.29], [-3.17, -7.11, 28.79], [-3.39, -4.98, 27.97], [-1.42, -5.74, 27.38], [-4.15, -0.66, 37.95], [-4.36, 1.5, 37.31], [-2.37, 0.79, 36.5], [-4.37, 1.49, 35.01], [-2.37, 0.78, 34.2], [-4.0, -0.64, 33.4], [-2.32, 0.78, 31.91], [-3.96, -0.64, 31.11], [-4.17, 1.51, 30.36], [-3.96, -0.66, 28.82], [-4.17, 1.52, 28.1], [-2.16, 0.81, 27.45], [-7.79, -1.38, 37.95], [-8.0, 0.79, 37.31], [-6.01, 0.07, 36.5], [-8.01, 0.77, 35.01], [-6.01, 0.07, 34.2], [-7.64, -1.36, 33.4], [-5.97, 0.06, 31.91], [-7.61, -1.37, 31.1], [-7.83, 0.78, 30.36], [-7.59, -1.38, 28.79], [-7.85, 0.79, 28.1], [-5.85, 0.1, 27.43]], "largest_force_eV_per_A": 0.027}, "run_times": ["structure search with the learned potential PET-MAD and D3 (228 atoms): 497 s on 16 vCPUs (Intel Xeon).", "r²SCAN+rVV10 potentials and edges of a bulk crystal in our DFT code (12 atoms): 5 s on 16 vCPUs (AMD EPYC).", "HSE06 band edges of a bulk crystal in our DFT code (12 atoms): 121 s on 16 vCPUs (Intel Xeon).", "r²SCAN+rVV10 relaxation of a slab in our DFT code, 3 runs (144 to 228 atoms): 851 to 5,563 s each on 16 vCPUs (Intel Xeon).", "r²SCAN+rVV10 single point of a slab in our DFT code (228 atoms): 826 s on 60 vCPUs (Intel Xeon).", "r²SCAN+rVV10 single point of a slab in our DFT code (144 atoms): 407 s on 16 vCPUs (Intel Xeon).", "r²SCAN+rVV10 relaxation of a slab in our DFT code (84 atoms): 100 s on 16 vCPUs (Intel Xeon).", "r²SCAN+rVV10 single point of a slab in our DFT code (84 atoms): 65 s on 16 vCPUs (Intel Xeon)."]}